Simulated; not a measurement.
{"material": "P-3m1 Ta₂C(10-10) on C2/c Bi₂Ti₄O₁₁(100)", "family": "metals on semiconductors and insulators", "design": {"substrate": "Bi2Ti4O11", "film": "Ta2C", "fit": 1}, "method": "One abrupt interface between two stoichiometric slabs in vacuum, at 0 K, with the film strained to the substrate. Indices are on the axes of each space group's standard setting. Each crystal was relaxed beforehand in r²SCAN+rVV10 in VASP. The learned potential PET-MAD ranked its faces and endings, and with D3 chose the arrangement, and but for magnetic metals and some other magnets set the film's thinning and inner displacements and each slab's far face, which DFT holds as they are. r²SCAN+rVV10 in our DFT code (PAW, 480 eV, dipole correction) relaxed up to 6 Å on each side of the interface, and the same atoms of each slab alone, for up to three pairs of endings. The values are those of the pair with the highest work of separation less the cost of its two cuts, which is the potential's less what the bare slabs gain in DFT. Band edges are those of the unstrained bulk crystals in HSE06, plus any spin–orbit shift from r²SCAN in VASP, lined up by the atoms' potentials in each slab's middle, and followed to the interface along any field there.", "check_against_measurements": {"summary": "The barriers were compared with published measurements on 249 pairs, whatever face was measured and with a pair's two barriers related by its measured gap, and were 0.45 eV off for electrons and 0.53 for holes (root mean square), with the largest misses on wide gaps. Their differences between two substrates under one metal beat predicting none, though for electrons only narrowly without the gaps of over 5 eV, but those between two metals on one substrate didn't: they were 0.44 eV off against 0.38, though 70% of those measured at 0.2 eV or more had the right sign. The works were compared with those of 62 pairs, mostly from liquid drops on ceramics or glass and then raised by 28% (the median by which the solid metals' calculated surface energies exceed their liquids' measured surface tensions), and were 0.76 J/m² too high on average, most of all on nitrides, SiC and diamond, and their differences were worse than predicting none (1.04 against 0.54 J/m²). The dipole is unchecked. Where two metals' barriers were calculated to differ by 0.65 eV or more, the measured difference was typically a third of that, so a ranking of metals is the calculation's, and may not hold in real contacts. The 25 electron barriers that were calculated at 0.6 eV or less, with 1.5 eV or more for holes, were 0.5 eV too low on average. About a fifth of the library was added after this comparison: most of its magnets, ordered alloys and semimetals, every crystal of over 24 atoms, and those with Pr, Nd or a noble gas. Eleven electron barriers with those metals, seven of them Cr's, were then 0.77 eV off, or 0.43 without Cr on BN, which was 2.2 eV too low. Three more were stopped unfinished.", "properties": {"electron barrier": {"bar": "missed, with an error in a change of substrate of 0.63 eV, against a bar of 0.40 and 1.31 for predicting no change", "least_change_taken_as_resolved": "0.65 eV"}, "hole barrier": {"bar": "missed, with an error in a change of substrate of 0.80 eV, against a bar of 0.40 and 1.71 for predicting no change", "least_change_taken_as_resolved": "0.8 eV"}}, "failed": {"a barrier's change between two metals on one substrate": "an error of 0.44 eV, against a bar of 0.40 and 0.38 for predicting no change", "work of separation": "an error in a change of 1.04 J/m², against a bar of 0.45 and 0.54 for predicting no change"}}, "known_limit": "Against measurements of liquid metals on crystals with a gap, this method's works of separation did worse than predicting no change. They are those of ideal, clean faces, and can be many times the measured ones, above all on diamond, SiC and nitrides. Our DFT code often warns that a k-mesh, which is shifted off Γ, lacks the crystal's symmetry. For 107 bulk crystals with that warning, the HSE06 gaps were within 0.1 eV of VASP's. Its effect on the slabs is untested.", "warnings": ["Only those faces of Bi₂Ti₄O₁₁ that have small cells were tried, so it may have one of lower energy.", "Nothing tests how far the two crystals would react in time, or whether this interface could be grown. Other faces, endings or oxygen contents can give very different values."], "caution": "Some of these results are doubtful; see the notes after them.", "substrate": {"formula": "Bi2Ti4O11", "space_group": "C2/c", "lattice_lengths_A": [14.6, 3.801, 14.941], "face": "(100)", "cells_in_the_ending": 1, "outer_planes_before_relaxing": "BiO, O at 0.8 Å, O at 1.3 Å, BiO at 2.1 Å (the cut goes through a plane of Bi₂O₂, and leaves it partly filled, with BiO)", "on_the_relaxed_bare_face": "each element's outermost atom lies at a depth of 0.0 Å for O, 0.1 Å for Bi and 2.5 Å for Ti", "hse06_gap_eV": 3.56, "r2scan_rvv10_gap_without_spin_orbit_coupling_eV": 2.52, "spin_orbit_coupling_included": true, "bare_ionisation_energy_eV": 7.04, "bare_electron_affinity_eV": 3.48}, "film": {"formula": "Ta2C", "space_group": "P-3m1", "lattice_lengths_A": [3.103, 3.103, 4.935], "face": "(10-10)", "cells_in_the_ending": 1, "outer_planes_before_relaxing": "Ta, Ta at 0.9 Å, C at 1.8 Å, Ta at 2.7 Å", "on_the_relaxed_bare_face": "each element's outermost atom lies at a depth of 0.0 Å for Ta and 1.8 Å for C", "note": "The lattice lengths are the unstrained crystal's, and the bare levels the strained film's.", "bare_work_function_eV": 4.21}, "fit": "8 cells of Ta₂C(10-10) on 2 of Bi₂Ti₄O₁₁(100), with [2-42-3] along [010], in 113.6 Å² and 324 atoms; the film is strained by −2.4% and −5.0% in the plane and +2.6% along its normal", "values": {"electron_barrier_eV": 0.33, "hole_barrier_eV": 3.23, "work_of_separation_J_per_m2": 3.41, "shortest_distance_across_A": 1.98, "interface_dipole_eV": 0.4}, "standard_errors": {"work_of_separation_J_per_m2": 0.19, "electron_barrier_eV": 0.2, "hole_barrier_eV": 0.2, "interface_dipole_eV": 0.27, "shortest_distance_across_A": 0.03}, "definitions": {"electron_barrier_eV": "The substrate's conduction edge less the Fermi level.", "hole_barrier_eV": "The Fermi level less the substrate's valence edge.", "work_of_separation_J_per_m2": "The energy to part the interface into two relaxed slabs, with the film still strained.", "shortest_distance_across_A": "The shortest distance between an atom of the substrate and one of the film.", "interface_dipole_eV": "How far joining raises the film's levels against the substrate's, from where a common vacuum level puts them.", "standard_errors": "Rough allowances for tied endings, a field in a slab, charge in r²SCAN's bands or a semimetal's gap on the k-mesh. They aren't statistical, and leave out the method's own error."}, "search": ["the learned potential PET-MAD, with D3's dispersion, relaxed 96 placings of 3 pairs of endings, and has a work of separation of 3.19 J/m² for this one", "Bi₂Ti₄O₁₁ ends, before relaxing and in one cell of its face, in BiO, O at 0.8 Å, O at 1.3 Å, BiO at 2.1 Å (the cut goes through a plane of Bi₂O₂, and leaves it partly filled, with BiO)", "Ta₂C ends, before relaxing and in one cell of its face, in Ta, Ta at 0.9 Å, C at 1.8 Å, Ta at 2.7 Å"], "other_endings": ["in the same DFT with Ta₂C ending in Ta, C at 0.9 Å, Ta at 1.8 Å, Ta at 2.7 Å, which ranks 0.04 J/m² behind: electron barrier 0.32 eV, hole barrier 3.24 eV, dipole +0.03 eV and work of separation 3.04 J/m², with a bare work function of 3.83 eV for Ta₂C and Ta–O nearest across (its joined cell's furthest atom, of Bi, moved 5.88 Å; less sure, for charge in r²SCAN's own bands, a rearranged joined cell and the start of a reaction or of mixing)", "another pair of endings ties with the first, in this ranking or in the potential's alone, so its values could have come first"], "bonding": "shortest distance across 1.98 Å (Ta–O, the film's atom first); contacts within 1.17 times their covalent radii and 0.7 Å of both atoms' shortest: Ta–O 17.6 per nm² at 1.98–2.65 Å, Ta–Bi 1.8 per nm² at 2.78–2.97 Å", "structure": {"cell_A": [[-7.603, 0.0, 0.0], [-3.801, -14.941, 0.0], [0.0, 0.0, 51.2]], "symbols": "Bi O O O O Bi Ti Ti O O O O Ti Ti O O O O O O Ti Ti O O O O Ti Ti Bi Bi O O O O O O O O Bi Bi Ti Ti O O O O Ti Ti O O O O O O Ti Ti O O O O Ti Ti Bi Bi O O O O O O O O Bi Bi Ti Ti O O O O Ti Ti O O O O O O Ti Ti O O O O Ti Ti Bi O O O O Bi Bi O O O O Bi Ti Ti O O O O Ti Ti O O O O O O Ti Ti O O O O Ti Ti Bi Bi O O O O O O O O Bi Bi Ti Ti O O O O Ti Ti O O O O O O Ti Ti O O O O Ti Ti Bi Bi O O O O O O O O Bi Bi Ti Ti O O O O Ti Ti O O O O O O Ti Ti O O O O Ti Ti Bi O O O O Bi C Ta Ta C Ta Ta C Ta Ta C Ta Ta C Ta Ta C Ta Ta C Ta Ta C Ta Ta C Ta Ta C Ta Ta C Ta Ta C Ta Ta C Ta Ta C Ta Ta C Ta Ta C Ta Ta C Ta Ta C Ta Ta C Ta Ta C Ta Ta C Ta Ta C Ta Ta C Ta Ta C Ta Ta C Ta Ta C Ta Ta C Ta Ta C Ta Ta C Ta Ta C Ta Ta C Ta Ta C Ta Ta C Ta Ta C Ta Ta C Ta Ta C Ta Ta C Ta Ta C Ta Ta C Ta Ta C Ta Ta", "substrate_atoms": 204, "positions_from_the_learned_potential_A": [[-5.07, -1.43, 7.01], [-6.71, -2.85, 6.9], [-10.41, -14.91, 7.69], [-4.71, -5.37, 8.12], [-4.79, -2.4, 8.87], [-6.9, -3.91, 8.71], [-4.78, -6.7, 9.38], [-6.66, -14.45, 9.45], [-4.75, -14.66, 9.61], [-6.66, -7.19, 9.3], [-4.76, -8.61, 10.2], [-6.65, -1.14, 10.44], [-4.76, -1.34, 10.77], [-6.66, -8.72, 10.72], [-4.76, -5.65, 10.8], [-6.64, -12.89, 10.46], [-4.67, -3.03, 11.5], [-6.69, -10.38, 11.48], [-6.66, -7.78, 12.22], [-4.75, -0.46, 12.34], [-6.65, -12.13, 12.08], [-4.76, -4.63, 12.33], [-6.65, -4.82, 12.68], [-4.76, -12.38, 12.51], [-6.67, -13.75, 13.51], [-4.74, -6.28, 13.51], [-6.62, -6.55, 13.62], [-4.78, -14.02, 13.62], [-6.91, -2.04, 14.08], [-4.5, -9.51, 14.08], [-6.62, -10.97, 14.17], [-4.78, -3.5, 14.17], [-6.7, -8.12, 14.85], [-4.7, -0.65, 14.85], [-6.6, -5.64, 15.42], [-4.8, -13.11, 15.42], [-6.68, -2.79, 16.1], [-4.72, -10.26, 16.1], [-6.4, -11.72, 16.19], [-5.01, -4.25, 16.19], [-6.68, -7.21, 16.64], [-4.72, -14.68, 16.64], [-6.64, -0.01, 16.75], [-4.76, -7.48, 16.75], [-6.66, -8.95, 17.62], [-4.74, -1.48, 17.62], [-6.65, -1.67, 17.99], [-4.75, -9.14, 17.99], [-6.65, -5.92, 18.0], [-4.75, -13.39, 18.0], [-6.56, -3.34, 18.78], [-4.84, -10.81, 18.78], [-4.75, -8.23, 19.55], [-6.65, -0.76, 19.55], [-4.75, -12.48, 19.57], [-6.65, -5.01, 19.57], [-4.74, -5.21, 19.93], [-6.66, -12.68, 19.93], [-4.76, -14.15, 20.8], [-6.64, -6.68, 20.8], [-4.72, -6.95, 20.91], [-6.68, -14.42, 20.91], [-5.01, -2.43, 21.37], [-6.4, -9.9, 21.37], [-4.72, -11.36, 21.46], [-6.68, -3.89, 21.46], [-4.8, -8.51, 22.14], [-6.6, -1.04, 22.14], [-4.7, -6.03, 22.71], [-6.7, -13.51, 22.71], [-4.78, -3.19, 23.39], [-6.62, -10.66, 23.39], [-4.5, -12.11, 23.48], [-6.91, -4.64, 23.48], [-4.78, -7.6, 23.93], [-6.62, -0.13, 23.93], [-4.74, -0.36, 24.12], [-6.67, -7.84, 24.14], [-4.77, -9.34, 25.03], [-6.64, -1.81, 25.01], [-4.74, -2.05, 25.27], [-6.63, -9.64, 25.22], [-4.72, -6.19, 25.15], [-6.51, -13.82, 25.36], [-4.78, -3.68, 26.06], [-6.85, -11.25, 25.95], [-6.85, -8.8, 27.17], [-4.58, -1.25, 26.96], [-6.53, -12.94, 27.02], [-4.83, -5.37, 26.68], [-6.74, -5.46, 27.18], [-4.6, -13.14, 27.37], [-6.56, -14.48, 28.26], [-4.88, -7.03, 27.7], [-6.73, -7.13, 28.07], [-4.59, -14.87, 28.2], [-4.05, -10.15, 29.5], [-6.66, -11.66, 28.51], [-6.49, -6.74, 29.83], [-0.69, -0.03, 30.15], [-5.15, -11.75, 30.88], [-7.19, -2.93, 29.92], [-1.27, -1.43, 7.01], [-2.9, -2.85, 6.9], [-6.61, -14.91, 7.69], [-8.51, -5.37, 8.12], [-0.99, -2.4, 8.87], [-3.1, -3.91, 8.71], [-8.58, -6.7, 9.38], [-10.46, -14.45, 9.45], [-8.55, -14.66, 9.61], [-2.86, -7.19, 9.3], [-8.56, -8.61, 10.2], [-2.85, -1.14, 10.44], [-0.96, -1.34, 10.77], [-2.85, -8.72, 10.72], [-8.56, -5.65, 10.8], [-10.45, -12.89, 10.46], [-0.87, -3.03, 11.5], [-2.89, -10.38, 11.48], [-2.86, -7.78, 12.22], [-0.95, -0.46, 12.34], [-10.45, -12.13, 12.08], [-8.56, -4.63, 12.33], [-2.85, -4.82, 12.68], [-8.56, -12.38, 12.51], [-10.47, -13.75, 13.51], [-8.54, -6.28, 13.51], [-2.82, -6.55, 13.62], [-8.58, -14.02, 13.62], [-3.11, -2.04, 14.08], [-8.3, -9.51, 14.08], [-2.82, -10.97, 14.17], [-0.98, -3.5, 14.17], [-2.9, -8.12, 14.85], [-0.9, -0.65, 14.85], [-2.8, -5.64, 15.42], [-8.6, -13.11, 15.42], [-2.88, -2.79, 16.1], [-8.52, -10.26, 16.1], [-10.2, -11.72, 16.19], [-1.21, -4.25, 16.19], [-2.88, -7.21, 16.64], [-8.52, -14.68, 16.64], [-2.84, -0.01, 16.75], [-8.57, -7.48, 16.75], [-2.86, -8.95, 17.62], [-0.94, -1.48, 17.62], [-2.85, -1.67, 17.99], [-8.55, -9.14, 17.99], [-2.85, -5.92, 18.0], [-8.56, -13.39, 18.0], [-2.76, -3.34, 18.78], [-8.64, -10.81, 18.78], [-8.56, -8.23, 19.55], [-2.85, -0.76, 19.55], [-8.55, -12.48, 19.57], [-2.85, -5.01, 19.57], [-8.54, -5.21, 19.93], [-10.46, -12.68, 19.93], [-8.57, -14.15, 20.8], [-2.84, -6.68, 20.8], [-8.52, -6.95, 20.91], [-10.48, -14.42, 20.91], [-1.21, -2.43, 21.37], [-2.6, -9.9, 21.37], [-8.52, -11.36, 21.46], [-2.88, -3.89, 21.46], [-8.6, -8.51, 22.14], [-2.8, -1.04, 22.14], [-8.51, -6.03, 22.71], [-10.5, -13.51, 22.71], [-0.98, -3.19, 23.39], [-2.82, -10.66, 23.39], [-8.3, -12.11, 23.48], [-3.11, -4.64, 23.48], [-8.58, -7.6, 23.93], [-2.82, -0.13, 23.93], [-0.92, -0.43, 24.07], [-2.88, -7.91, 24.12], [-8.56, -9.33, 24.97], [-2.85, -1.87, 24.91], [-0.97, -2.02, 25.33], [-2.84, -9.59, 25.33], [-8.68, -6.32, 25.31], [-10.49, -13.74, 25.24], [-0.98, -3.72, 26.05], [-10.34, -11.24, 26.2], [-2.83, -8.64, 26.94], [-0.98, -1.22, 27.0], [-10.31, -13.03, 26.8], [-8.69, -5.36, 26.77], [-2.97, -5.44, 27.31], [-8.48, -13.27, 27.18], [-10.32, -14.65, 28.08], [-8.68, -6.82, 28.15], [-2.96, -7.24, 28.08], [-4.56, -0.11, 28.26], [-8.2, -10.4, 27.87], [-9.47, -9.48, 29.61], [-3.6, -7.59, 29.78], [-4.45, -1.1, 29.99], [-7.34, -9.8, 30.91], [-9.38, -12.7, 30.01], [-8.27, -3.27, 44.3], [-4.0, -5.17, 43.62], [-1.41, -4.24, 42.65], [-7.07, -4.21, 41.76], [-2.76, -6.05, 40.8], [-7.81, -5.15, 39.89], [-8.24, -3.26, 38.98], [-3.93, -5.11, 38.06], [-1.39, -4.2, 37.14], [-7.05, -4.18, 36.23], [-2.73, -6.03, 35.35], [-7.78, -5.12, 34.38], [-8.21, -3.22, 33.46], [-3.91, -5.05, 32.63], [-1.42, -4.16, 31.72], [-3.04, -1.4, 44.3], [-6.38, -3.3, 43.62], [-3.79, -2.37, 42.65], [-1.85, -2.34, 41.76], [-5.14, -4.19, 40.8], [-2.58, -3.28, 39.89], [-3.01, -1.39, 38.98], [-6.31, -3.24, 38.06], [-3.76, -2.34, 37.14], [-1.83, -2.33, 36.22], [-5.12, -4.15, 35.34], [-2.57, -3.24, 34.35], [-2.97, -1.35, 33.42], [-6.25, -3.2, 32.63], [-3.78, -2.13, 31.51], [-6.37, -10.74, 44.3], [-9.7, -12.64, 43.62], [-7.11, -11.71, 42.65], [-5.17, -11.68, 41.76], [-8.46, -13.52, 40.8], [-5.91, -12.62, 39.89], [-6.34, -10.73, 38.98], [-9.63, -12.58, 38.06], [-7.09, -11.67, 37.14], [-5.15, -11.66, 36.22], [-8.44, -13.51, 35.35], [-5.87, -12.6, 34.38], [-6.28, -10.7, 33.44], [-9.56, -12.5, 32.75], [-7.03, -11.67, 31.65], [-9.22, -14.48, 44.3], [-1.15, -1.43, 43.62], [-6.16, -0.5, 42.65], [-4.22, -0.47, 41.76], [-7.51, -2.32, 40.8], [-4.96, -1.42, 39.89], [-9.19, -14.46, 38.98], [-1.08, -1.37, 38.06], [-6.14, -0.47, 37.14], [-4.2, -0.46, 36.22], [-7.5, -2.29, 35.32], [-4.91, -1.39, 34.35], [-9.16, -14.45, 33.43], [-1.05, -1.4, 32.48], [-5.93, -0.45, 31.54], [-8.75, -8.87, 44.3], [-4.48, -10.77, 43.62], [-9.49, -9.84, 42.65], [-7.55, -9.81, 41.76], [-3.24, -11.66, 40.8], [-8.28, -10.75, 39.89], [-8.72, -8.86, 38.98], [-4.4, -10.71, 38.06], [-9.46, -9.81, 37.14], [-7.51, -9.79, 36.23], [-3.21, -11.64, 35.34], [-8.23, -10.71, 34.38], [-8.65, -8.82, 33.45], [-4.33, -10.66, 32.56], [-9.34, -9.72, 31.56], [-4.0, -12.61, 44.3], [-7.33, -14.51, 43.62], [-4.74, -13.57, 42.65], [-10.4, -13.54, 41.76], [-2.29, -0.45, 40.8], [-11.13, -14.49, 39.89], [-3.96, -12.6, 38.98], [-7.26, -14.45, 38.06], [-4.71, -13.54, 37.14], [-10.39, -13.54, 36.22], [-2.25, -0.44, 35.33], [-11.12, -14.49, 34.31], [-3.94, -12.56, 33.45], [-7.16, -14.38, 32.67], [-4.61, -13.57, 31.56], [-3.52, -7.01, 44.3], [-6.85, -8.9, 43.62], [-4.26, -7.97, 42.65], [-2.32, -7.94, 41.76], [-5.61, -9.79, 40.8], [-3.05, -8.89, 39.89], [-3.49, -6.99, 38.98], [-6.78, -8.84, 38.06], [-4.24, -7.94, 37.14], [-2.29, -7.92, 36.23], [-5.57, -9.76, 35.31], [-3.01, -8.85, 34.37], [-3.45, -6.94, 33.51], [-6.72, -8.8, 32.54], [-4.05, -7.8, 31.62], [-5.9, -5.14, 44.3], [-9.23, -7.04, 43.62], [-6.64, -6.1, 42.65], [-4.7, -6.07, 41.76], [-7.99, -7.92, 40.8], [-5.43, -7.02, 39.89], [-5.87, -5.12, 38.98], [-9.16, -6.98, 38.06], [-6.61, -6.07, 37.14], [-4.67, -6.05, 36.23], [-7.94, -7.9, 35.33], [-5.4, -6.96, 34.39], [-5.84, -5.08, 33.48], [-9.11, -6.9, 32.66], [-6.57, -6.06, 31.59]], "relaxed_positions_A": [[-5.07, -1.43, 7.01], [-6.71, -2.85, 6.9], [-10.41, -14.91, 7.69], [-4.71, -5.37, 8.12], [-4.79, -2.4, 8.87], [-6.9, -3.91, 8.71], [-4.78, -6.7, 9.38], [-6.66, -14.45, 9.45], [-4.75, -14.66, 9.61], [-6.66, -7.19, 9.3], [-4.76, -8.61, 10.2], [-6.65, -1.14, 10.44], [-4.76, -1.34, 10.77], [-6.66, -8.72, 10.72], [-4.76, -5.65, 10.8], [-6.64, -12.89, 10.46], [-4.67, -3.03, 11.5], [-6.69, -10.38, 11.48], [-6.66, -7.78, 12.22], [-4.75, -0.46, 12.34], [-6.65, -12.13, 12.08], [-4.76, -4.63, 12.33], [-6.65, -4.82, 12.68], [-4.76, -12.38, 12.51], [-6.67, -13.75, 13.51], [-4.74, -6.28, 13.51], [-6.62, -6.55, 13.62], [-4.78, -14.02, 13.62], [-6.91, -2.04, 14.08], [-4.5, -9.51, 14.08], [-6.62, -10.97, 14.17], [-4.78, -3.5, 14.17], [-6.7, -8.12, 14.85], [-4.7, -0.65, 14.85], [-6.6, -5.64, 15.42], [-4.8, -13.11, 15.42], [-6.68, -2.79, 16.1], [-4.72, -10.26, 16.1], [-6.4, -11.72, 16.19], [-5.01, -4.25, 16.19], [-6.68, -7.21, 16.64], [-4.72, -14.68, 16.64], [-6.64, -0.01, 16.75], [-4.76, -7.48, 16.75], [-6.66, -8.95, 17.62], [-4.74, -1.48, 17.62], [-6.65, -1.67, 17.99], [-4.75, -9.14, 17.99], [-6.65, -5.92, 18.0], [-4.75, -13.39, 18.0], [-6.56, -3.34, 18.78], [-4.84, -10.81, 18.78], [-4.75, -8.23, 19.55], [-6.65, -0.76, 19.55], [-4.75, -12.48, 19.57], [-6.65, -5.01, 19.57], [-4.74, -5.21, 19.93], [-6.66, -12.68, 19.93], [-4.76, -14.15, 20.8], [-6.64, -6.68, 20.8], [-4.72, -6.95, 20.91], [-6.68, -14.42, 20.91], [-5.01, -2.43, 21.37], [-6.4, -9.9, 21.37], [-4.72, -11.36, 21.46], [-6.68, -3.89, 21.46], [-4.8, -8.51, 22.14], [-6.6, -1.04, 22.14], [-4.7, -6.03, 22.71], [-6.7, -13.51, 22.71], [-4.78, -3.19, 23.39], [-6.62, -10.66, 23.39], [-4.5, -12.11, 23.48], [-6.91, -4.64, 23.48], [-4.78, -7.6, 23.93], [-6.62, -0.13, 23.93], [-4.74, -0.38, 24.1], [-6.64, -7.86, 24.1], [-4.74, -9.37, 24.97], [-6.63, -1.82, 24.99], [-4.73, -2.1, 25.27], [-6.61, -9.56, 25.27], [-4.6, -6.38, 25.32], [-6.53, -13.81, 25.31], [-4.69, -3.78, 25.98], [-6.86, -11.21, 25.97], [-6.57, -8.62, 27.02], [-4.55, -1.32, 26.93], [-6.57, -12.89, 26.96], [-4.64, -5.41, 26.79], [-6.57, -5.61, 27.17], [-4.67, -13.18, 27.3], [-6.57, -14.47, 28.31], [-4.65, -6.78, 28.25], [-6.54, -7.21, 28.19], [-4.68, -14.9, 28.18], [-4.59, -10.01, 29.16], [-6.79, -11.65, 28.46], [-6.3, -7.42, 30.21], [-0.56, -0.09, 30.27], [-5.48, -11.57, 30.61], [-7.17, -3.46, 29.46], [-1.27, -1.43, 7.01], [-2.9, -2.85, 6.9], [-6.61, -14.91, 7.69], [-8.51, -5.37, 8.12], [-0.99, -2.4, 8.87], [-3.1, -3.91, 8.71], [-8.58, -6.7, 9.38], [-10.46, -14.45, 9.45], [-8.55, -14.66, 9.61], [-2.86, -7.19, 9.3], [-8.56, -8.61, 10.2], [-2.85, -1.14, 10.44], [-0.96, -1.34, 10.77], [-2.85, -8.72, 10.72], [-8.56, -5.65, 10.8], [-10.45, -12.89, 10.46], [-0.87, -3.03, 11.5], [-2.89, -10.38, 11.48], [-2.86, -7.78, 12.22], [-0.95, -0.46, 12.34], [-10.45, -12.13, 12.08], [-8.56, -4.63, 12.33], [-2.85, -4.82, 12.68], [-8.56, -12.38, 12.51], [-10.47, -13.75, 13.51], [-8.54, -6.28, 13.51], [-2.82, -6.55, 13.62], [-8.58, -14.02, 13.62], [-3.11, -2.04, 14.08], [-8.3, -9.51, 14.08], [-2.82, -10.97, 14.17], [-0.98, -3.5, 14.17], [-2.9, -8.12, 14.85], [-0.9, -0.65, 14.85], [-2.8, -5.64, 15.42], [-8.6, -13.11, 15.42], [-2.88, -2.79, 16.1], [-8.52, -10.26, 16.1], [-10.2, -11.72, 16.19], [-1.21, -4.25, 16.19], [-2.88, -7.21, 16.64], [-8.52, -14.68, 16.64], [-2.84, -0.01, 16.75], [-8.57, -7.48, 16.75], [-2.86, -8.95, 17.62], [-0.94, -1.48, 17.62], [-2.85, -1.67, 17.99], [-8.55, -9.14, 17.99], [-2.85, -5.92, 18.0], [-8.56, -13.39, 18.0], [-2.76, -3.34, 18.78], [-8.64, -10.81, 18.78], [-8.56, -8.23, 19.55], [-2.85, -0.76, 19.55], [-8.55, -12.48, 19.57], [-2.85, -5.01, 19.57], [-8.54, -5.21, 19.93], [-10.46, -12.68, 19.93], [-8.57, -14.15, 20.8], [-2.84, -6.68, 20.8], [-8.52, -6.95, 20.91], [-10.48, -14.42, 20.91], [-1.21, -2.43, 21.37], [-2.6, -9.9, 21.37], [-8.52, -11.36, 21.46], [-2.88, -3.89, 21.46], [-8.6, -8.51, 22.14], [-2.8, -1.04, 22.14], [-8.51, -6.03, 22.71], [-10.5, -13.51, 22.71], [-0.98, -3.19, 23.39], [-2.82, -10.66, 23.39], [-8.3, -12.11, 23.48], [-3.11, -4.64, 23.48], [-8.58, -7.6, 23.93], [-2.82, -0.13, 23.93], [-0.92, -0.45, 24.05], [-2.85, -7.92, 24.04], [-8.53, -9.29, 24.99], [-2.83, -1.9, 24.88], [-0.95, -2.07, 25.3], [-2.83, -9.55, 25.31], [-8.57, -6.34, 25.32], [-10.54, -13.7, 25.19], [-0.82, -3.76, 26.01], [-10.28, -11.19, 26.21], [-2.82, -8.53, 26.89], [-1.02, -1.22, 26.95], [-10.36, -12.99, 26.79], [-8.49, -5.39, 26.8], [-2.75, -5.45, 27.34], [-8.49, -13.3, 27.1], [-10.37, -14.64, 28.03], [-8.46, -6.94, 28.25], [-2.75, -7.25, 28.15], [-4.64, -0.05, 28.11], [-8.27, -10.26, 28.02], [-10.58, -8.27, 29.74], [-2.88, -5.62, 30.87], [-4.83, -0.83, 29.84], [-7.88, -9.69, 30.31], [-10.09, -12.12, 29.59], [-8.62, -3.13, 43.95], [-4.35, -5.03, 43.27], [-1.76, -4.09, 42.3], [-7.42, -4.07, 41.41], [-3.11, -5.91, 40.45], [-8.15, -5.01, 39.54], [-8.59, -3.12, 38.63], [-4.28, -4.97, 37.71], [-1.73, -4.06, 36.79], [-7.39, -4.04, 35.89], [-3.08, -5.89, 34.97], [-8.12, -4.95, 34.02], [-8.52, -3.04, 33.08], [-4.25, -4.87, 32.26], [-1.69, -3.99, 31.27], [-3.39, -1.26, 43.95], [-6.73, -3.16, 43.27], [-4.14, -2.23, 42.3], [-2.2, -2.2, 41.41], [-5.49, -4.05, 40.45], [-2.93, -3.14, 39.54], [-3.36, -1.25, 38.63], [-6.65, -3.1, 37.71], [-4.11, -2.2, 36.79], [-2.16, -2.18, 35.87], [-5.45, -4.03, 34.99], [-2.88, -3.12, 34.0], [-3.27, -1.2, 33.12], [-6.53, -2.97, 32.32], [-4.0, -2.03, 31.27], [-6.72, -10.6, 43.95], [-10.05, -12.5, 43.27], [-7.46, -11.57, 42.3], [-5.52, -11.54, 41.41], [-8.81, -13.38, 40.45], [-6.25, -12.48, 39.54], [-6.69, -10.59, 38.63], [-9.98, -12.44, 37.71], [-7.43, -11.53, 36.79], [-5.49, -11.5, 35.88], [-8.78, -13.36, 34.99], [-6.21, -12.45, 34.03], [-6.64, -10.52, 33.08], [-9.88, -12.38, 32.35], [-7.37, -11.47, 31.32], [-9.57, -14.34, 43.95], [-1.5, -1.29, 43.27], [-6.51, -0.36, 42.3], [-4.57, -0.33, 41.41], [-7.86, -2.18, 40.45], [-5.3, -1.28, 39.54], [-9.54, -14.32, 38.63], [-1.43, -1.23, 37.71], [-6.48, -0.33, 36.79], [-4.53, -0.31, 35.9], [-7.83, -2.15, 34.96], [-5.22, -1.24, 34.06], [-9.46, -14.31, 33.13], [-1.36, -1.17, 32.12], [-6.28, -0.3, 31.3], [-9.09, -8.73, 43.95], [-4.83, -10.63, 43.27], [-9.84, -9.7, 42.3], [-7.9, -9.67, 41.41], [-3.59, -11.52, 40.45], [-8.63, -10.61, 39.54], [-9.06, -8.72, 38.63], [-4.75, -10.57, 37.71], [-9.81, -9.67, 36.79], [-7.86, -9.65, 35.88], [-3.55, -11.49, 34.98], [-8.57, -10.57, 34.02], [-8.99, -8.68, 33.12], [-4.68, -10.46, 32.25], [-9.78, -9.51, 31.31], [-4.34, -12.47, 43.95], [-7.68, -14.37, 43.27], [-5.09, -13.43, 42.3], [-10.75, -13.4, 41.41], [-2.64, -0.31, 40.45], [-11.48, -14.35, 39.54], [-4.31, -12.45, 38.63], [-7.6, -14.31, 37.71], [-5.06, -13.4, 36.79], [-10.72, -13.38, 35.88], [-2.58, -0.29, 34.97], [-11.44, -14.34, 33.99], [-4.27, -12.4, 33.13], [-7.47, -14.21, 32.3], [-4.9, -13.35, 31.29], [-3.87, -6.87, 43.95], [-7.2, -8.76, 43.27], [-4.61, -7.83, 42.3], [-2.67, -7.8, 41.41], [-5.96, -9.65, 40.45], [-3.4, -8.75, 39.54], [-3.84, -6.85, 38.63], [-7.13, -8.7, 37.71], [-4.58, -7.8, 36.79], [-2.63, -7.77, 35.89], [-5.94, -9.62, 34.93], [-3.33, -8.71, 34.04], [-3.8, -6.82, 33.13], [-7.11, -8.63, 32.02], [-4.43, -7.73, 31.3], [-6.24, -5.0, 43.95], [-9.58, -6.9, 43.27], [-6.99, -5.96, 42.3], [-5.05, -5.93, 41.41], [-8.34, -7.78, 40.45], [-5.78, -6.88, 39.54], [-6.21, -4.98, 38.63], [-9.5, -6.84, 37.71], [-6.96, -5.93, 36.79], [-5.02, -5.92, 35.88], [-8.29, -7.76, 34.96], [-5.76, -6.84, 34.01], [-6.18, -4.91, 33.16], [-9.39, -6.74, 32.3], [-6.83, -5.81, 31.34]], "largest_force_eV_per_A": 0.047}, "notes_on_the_results": {"warnings": ["Bi₂Ti₄O₁₁'s bare levels, and so the dipole, are those of its partly filled plane, and may be far from a real surface's. So may the line-up, where the crystals hardly bond.", "The Fermi level has reached r²SCAN's own conduction band, whose carriers hold it back, so the barriers are less sure. The edges are read just behind the relaxed atoms.", "The joined cell has rearranged, moving an atom of Bi in Bi₂Ti₄O₁₁ by 6.7 Å, and another search could end elsewhere.", "The crystals have begun to react or mix, and the values include that. These atoms have lost at least half of their shortest bonds to their own crystal, and are bonded to the other: 6 O of Bi₂Ti₄O₁₁ (from Bi to Ta) and 2 Bi of Bi₂Ti₄O₁₁ (from O to Ta)."]}, "run_times": ["structure search with the learned potential PET-MAD and D3 (324 atoms): 1,822 s on 16 vCPUs (AMD EPYC).", "r²SCAN+rVV10 potentials and edges of a bulk crystal in our DFT code (34 atoms): 15 s on 16 vCPUs (AMD EPYC).", "HSE06 band edges of a bulk crystal in our DFT code (34 atoms): 14 s on 60 vCPUs (AMD EPYC).", "r²SCAN+rVV10 relaxation of a slab in our DFT code, 5 runs (120 to 324 atoms): 138 to 3,909 s each on 16 vCPUs (Intel Xeon).", "r²SCAN+rVV10 single point of a slab in our DFT code, 2 runs (324 atoms): 423 to 610 s each on 60 vCPUs (AMD EPYC, Intel Xeon).", "r²SCAN+rVV10 single point of a slab in our DFT code, 3 runs (120 to 204 atoms): 86 to 258 s each on 16 vCPUs (AMD EPYC, Intel Xeon)."]}